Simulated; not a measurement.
{"formula": "ZnGaCr4Se8", "space_group": "F-43m", "property": "magnetocrystalline anisotropy and orbital moments", "method": {"name": "r²SCAN with spin–orbit coupling, by second variation with a local stand-in for r²SCAN's exchange–correlation kernel in the spins' response", "program": "dft", "known_error": "We haven't tested its orbital moments against measurements."}, "notes": ["Orbital moments are means over a site's atoms, within atomic spheres, in second variation, and positive where parallel to the atom's spin.", "The finest k-mesh has 125 points, with 165 empty bands and a smearing of 0.1 eV.", "An element's sites are numbered as they come in the structure.", "The remaining notes are on the crystal's structure and ground state.", "Without a U, r²SCAN can turn an insulating sulfide or selenide with moments into a metal, as r²SCAN did GaV₄S₈ in our tests, though most such metals had no gap in HSE06 either.", "r²SCAN can give a metal moments that are too large, or that the real one lacks, and can choose the wrong order."], "structure": {"cell": {"a": 10.603}, "sites": [["Zn", "4a", 0, 0, 0], ["Ga", "4c", 0.25, 0.25, 0.25], ["Cr", "16e", 0.6268, 0.6268, 0.6268], ["Se", "16e", 0.3846, 0.3846, 0.3846], ["Se", "16e", 0.8659, 0.8659, 0.8659]], "relaxed_in": "r²SCAN", "starting_structure": "a guess, made by putting other elements into another crystal's structure, and relaxing or resizing it with learned potentials"}, "values": {"anisotropy_constant_MJ_per_m3": null, "spin_magnetisation_T": 0.5, "orbital_moments_μB": {"spins along a": {"Cr": -0.005, "Se1": 0.002, "Se2": 0.003}}}, "ground_state": {"method": "r²SCAN", "program": "dft", "energy_above_hull_meV_per_atom": 18, "magnetic_order": "ferromagnetic"}, "notes_on_the_results": {"notes": ["Spin–orbit coupling is added to the collinear state by second variation. In r²SCAN the spin moments within atomic spheres are Ga 0.05, Cr 3.07, Se1 −0.08, Se2 −0.10 μB.", "The crystal and its order are cubic, so to second order in the coupling no direction is favoured. The fourth-order constant that is left isn't calculated. In a metal it is usually some hundredths of a MJ/m³, but can be much more where an atom has a large orbital moment."]}, "run_times": {"this_property": ["r²SCAN single point with force-theorem magnetic anisotropy (14 atoms, 5×5×5 k-mesh, spin-polarised): 2.3 min on 4 vCPUs (AMD EPYC)."]}}